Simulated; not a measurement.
{"property": "local vibrational modes of a defect", "host": "rutile GeO₂", "formula": "GeO2", "defect": "As on a site of Ge paired with N on a site of O", "symbol": "As_Ge–N_O", "charge": "0", "space_group_of_the_host": "P4_2/mnm", "series": ["Local modes of N on a site of O paired with another defect, in rutile GeO₂", "Local modes of As_Ge–N_O in rutile GeO₂, by charge", "Local modes of As_Ge–N_O(0) across hosts"], "method": "Every value is calculated by DFT, and not measured, in the plane-wave PAW program VASP 6.6.1, and is in the meta-GGA r²SCAN unless it's under another method's name. The cell has 84 sites, on the lattice of r²SCAN in our DFT code, with one mean-value k-point, a cutoff of 500 eV and the PAW files As_GW, Ge_d, N_GW_new and O_GW_new. Each run began with a rough one in PBEsol. The form and spin that it starts from were the lowest at this charge in HSE06, in a search of many sites, shapes and spins in our DFT code, on an earlier build, in which this charge is stable for some Fermi levels. That leaves out states whose carrier spreads into the host's bands. Such a search misses a lower form in about 4% of cases. r²SCAN relaxed that start, and moved the light atom (N#1) by ±0.02 Å along three axes. The other force constants began as the perfect supercell's in r²SCAN, with guessed springs for new bonds. Those that a local mode needs were then calculated, by further moves along it, until at least 95% of it lay along calculated moves. That analysis is by our own code. To compare methods, the screened hybrid HSE06 and the GGAs PBEsol and RPBE were each set to relax the defect in that cell, and to move it there along the highest of those modes, up to three (only the highest of a degenerate set), allowing for a small change in their shape. All keep that one lattice. Each method's own would change its values. There is no dispersion term, spin–orbit coupling, temperature or zero-point expansion of the lattice.", "lab_check": "For modes of heavier atoms, r²SCAN passed a check against 45 measured lines in semiconductors, with none in an oxide. It found no mode for one. Its harmonic values of the rest were 2.0% off on average and 9% at worst, and its changes between defects in one host were 8% off, with the right sign in 269 of the 270 that were over 3%. HSE06 was about 2% off, and PBEsol and RPBE 3 to 4% too low. Over both H and heavier atoms, 45 isotope shifts were 4.6% off. Most of the measured lines were read in abstracts, reviews and tables, and no mode in a gap of the host's bands was among them.", "known_error": "In 95 defects in oxides, nitrides and other crystals with wide gaps, a cell of about twice this size changed local modes by 0.5% on average and 2.6% at most, but for one that relaxed otherwise. A 2×2×2 k-mesh changed those of about 120 defects by 0.2% on average and 3% at most. Harder PAW files at 950 eV changed 115 defects' modes by 0.5% on average and 7% at most. Moving every atom changed three defects' by at most 0.2%. A mode near a band's edge can count as local in one cell and not in another, and one can be missed if it's weakly localised, above all in a gap, or if it lies mostly on a displaced neighbour. Under 1,000 cm⁻¹ HSE06's values, which come from its forces, are now and then rough. ", "definitions": "A local mode here lies outside the perfect crystal's phonon bands (over 1% above their top, or in a gap and 2.5% clear of them), and has at least 30% of its kinetic energy on the light atoms and their neighbours. The defect's other atoms may have modes of their own, which are given apart, and only where they were calculated and lie over 2% above the bands. The point group is that of the atoms within about 3 Å of the defect, to 0.05 Å. Modes that it makes degenerate are given as one, at their mean, since the cell's shape and its k-points can split them, and can lower the point group too. Wavenumbers are harmonic unless they're called anharmonic, and are for each element's commonest isotope. Whether a mode shows in infrared absorption or Raman scattering isn't calculated. A light atom's force constants and own wavenumbers are with every other atom held, along its three principal axes, and aren't lines of a spectrum. Its quartiles are those of the wavenumbers among which its kinetic energy along that axis is shared once all atoms move. Inside the host's bands these are rough, since they rest mostly on the perfect crystal's force constants, and are no sharp lines. A small v is a vacancy.", "notes": ["The perfect host's force constants were calculated with the PAW file Ge_d_GW in place of Ge_d."], "structure_in_r²SCAN": {"shape": "One N lies on a 3-fold site of O, with 1 As at 1.78 Å and 2 Ge at 1.84 to 1.86 Å. One As lies on a 6-fold site of Ge, with 1 N at 1.78 Å and 5 O at 1.85 to 1.90 Å. Those two atoms are 1.78 Å apart.", "point_group": "Cs", "atoms_Å": {"N#1": "0.000 0.000 0.000", "As#2": "-0.805 0.818 1.365", "Ge#3": "-0.804 0.818 -1.443", "Ge#4": "1.322 -1.309 -0.015", "O#5": "-1.704 1.730 0.018"}, "largest_force_left_eV/Å": 0.002}, "electrons_in_r²SCAN": {"net_spin_μB": 0, "least_gap_within_one_spin_at_the_k_point_eV": 2.7, "energies_of_other_net_spins_above_it_unrelaxed_eV": {"2 μB": 2.91}}, "top_of_the_host's_phonon_bands_in_r²SCAN": "864 cm⁻¹, from the force constants of a perfect cell of 144 sites. Those lack the long-range field of the longest longitudinal optical waves, which may lie higher, or in a gap. Without that field a gap among the optical bands can also close, and a mode in it then isn't listed.", "local_modes": [{"r²SCAN_wavenumber_cm⁻¹": 974, "degeneracy": 1, "lies": "13% above the host's phonon bands", "shares_of_its_kinetic_energy": {"N#1": 0.83, "O#5": 0.09}, "moves_for_a_longest_of_1": {"N#1": "-0.70 0.70 0.08", "As#2": "0.03 -0.03 -0.03", "Ge#4": "0.04 -0.04 0.00", "O#5": "0.21 -0.21 0.00"}, "changes_of_bonds_with_those_moves": {"N#1–As#2": -0.76, "N#1–Ge#3": -0.59, "N#1–Ge#4": 1.05}, "direction_of_N#1's_move": "85° from the c axis", "isotopes_in_r²SCAN": [{"change": "¹⁵N in place of ¹⁴N at N#1", "wavenumber_cm⁻¹": 947, "shift_cm⁻¹": -27.1}, {"change": "¹⁸O in place of ¹⁶O at O#5", "wavenumber_cm⁻¹": 970, "shift_cm⁻¹": -4.1}], "by_method_cm⁻¹": {"r²SCAN": 974, "HSE06": 980, "PBEsol": 952, "RPBE": 968}, "methods'_range_as_%_of_their_mean": 2.8}], "light_atoms_in_r²SCAN": [{"atom": "N#1", "neighbours_Å": {"As#2": 1.784, "Ge#3": 1.843, "Ge#4": 1.861}, "principal_axes": [{"axis": "-0.70 0.70 0.10", "force_constant_eV/Å²": 43.4, "own_wavenumber_cm⁻¹": 918, "quartiles_cm⁻¹": [970, 970, 970]}, {"axis": "-0.07 0.07 -1.00", "force_constant_eV/Å²": 32.0, "own_wavenumber_cm⁻¹": 789, "quartiles_cm⁻¹": [790, 840, 850]}, {"axis": "0.71 0.71 0.00", "force_constant_eV/Å²": 7.58, "own_wavenumber_cm⁻¹": 384, "quartiles_cm⁻¹": [320, 340, 420]}]}], "bonds_by_method_Å": {"N#1–As#2": {"r²SCAN": 1.784, "HSE06": 1.783, "PBEsol": 1.79, "RPBE": 1.789}}, "host_crystal": {"primitive_cell_Å": ["0.0000 0.0000 2.8701", "4.4116 0.0000 0.0000", "0.0000 4.4116 0.0000"], "supercell_matrices": {"84 sites": [[3, -1, 0], [0, -2, -1], [-1, 1, -2]]}}, "run_times": ["r²SCAN relaxation, force constants and local modes, in VASP, in the small cell (84 atoms): 3,282 s on 16 vCPUs (AMD EPYC).", "HSE06 relaxation and displacements, in VASP, in the small cell (84 atoms): 1,442 s on 32 vCPUs (AMD EPYC).", "PBEsol relaxation and displacements, in VASP, in the small cell (84 atoms): 513 s on 16 vCPUs (AMD EPYC).", "RPBE relaxation and displacements, in VASP, in the small cell (84 atoms): 328 s on 16 vCPUs (Intel Xeon).", "r²SCAN single point at another spin, in VASP, in the small cell (84 atoms): 163 s on 16 vCPUs (AMD EPYC)."]}